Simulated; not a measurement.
{"material": "Pmn2₁ WTe₂(001) on Cmce P(010)", "family": "metals on semiconductors and insulators", "design": {"substrate": "P", "film": "WTe2", "fit": 1}, "method": "One abrupt interface between two stoichiometric slabs in vacuum, at 0 K, with the film strained to the substrate. Indices are on the axes of each space group's standard setting. Each crystal was relaxed beforehand in r²SCAN+rVV10 in VASP. The learned potential PET-MAD ranked its faces and endings, and with D3 chose the arrangement, and but for magnetic metals and some other magnets set the film's thinning and inner displacements and each slab's far face, which DFT holds as they are. r²SCAN+rVV10 in our DFT code (PAW, 480 eV, dipole correction) relaxed up to 6 Å on each side of the interface, and the same atoms of each slab alone, for up to three pairs of endings. The values are those of the pair with the highest work of separation less the cost of its two cuts, which is the potential's less what the bare slabs gain in DFT. Band edges are those of the unstrained bulk crystals in HSE06, plus any spin–orbit shift from r²SCAN in VASP, lined up by the atoms' potentials in each slab's middle, and followed to the interface along any field there.", "check_against_measurements": {"summary": "The barriers were compared with published measurements on 249 pairs, whatever face was measured and with a pair's two barriers related by its measured gap, and were 0.45 eV off for electrons and 0.53 for holes (root mean square), with the largest misses on wide gaps. Their differences between two substrates under one metal beat predicting none, though for electrons only narrowly without the gaps of over 5 eV, but those between two metals on one substrate didn't: they were 0.44 eV off against 0.38, though 70% of those measured at 0.2 eV or more had the right sign. The works were compared with those of 62 pairs, mostly from liquid drops on ceramics or glass and then raised by 28% (the median by which the solid metals' calculated surface energies exceed their liquids' measured surface tensions), and were 0.76 J/m² too high on average, most of all on nitrides, SiC and diamond, and their differences were worse than predicting none (1.04 against 0.54 J/m²). The dipole is unchecked. Where two metals' barriers were calculated to differ by 0.65 eV or more, the measured difference was typically a third of that, so a ranking of metals is the calculation's, and may not hold in real contacts. The 25 electron barriers that were calculated at 0.6 eV or less, with 1.5 eV or more for holes, were 0.5 eV too low on average. About a fifth of the library was added after this comparison: most of its magnets, ordered alloys and semimetals, every crystal of over 24 atoms, and those with Pr, Nd or a noble gas. Eleven electron barriers with those metals, seven of them Cr's, were then 0.77 eV off, or 0.43 without Cr on BN, which was 2.2 eV too low. Three more were stopped unfinished.", "properties": {"electron barrier": {"bar": "missed, with an error in a change of substrate of 0.63 eV, against a bar of 0.40 and 1.31 for predicting no change", "least_change_taken_as_resolved": "0.65 eV"}, "hole barrier": {"bar": "missed, with an error in a change of substrate of 0.80 eV, against a bar of 0.40 and 1.71 for predicting no change", "least_change_taken_as_resolved": "0.8 eV"}}, "failed": {"a barrier's change between two metals on one substrate": "an error of 0.44 eV, against a bar of 0.40 and 0.38 for predicting no change", "work of separation": "an error in a change of 1.04 J/m², against a bar of 0.45 and 0.54 for predicting no change"}}, "known_limit": "Against measurements of liquid metals on crystals with a gap, this method's works of separation did worse than predicting no change. They are those of ideal, clean faces, and can be many times the measured ones, above all on diamond, SiC and nitrides. Our DFT code often warns that a k-mesh, which is shifted off Γ, lacks the crystal's symmetry. For 107 bulk crystals with that warning, the HSE06 gaps were within 0.1 eV of VASP's. Its effect on the slabs is untested.", "warnings": ["Nothing tests how far the two crystals would react in time, or whether this interface could be grown. Other faces, endings or oxygen contents can give very different values."], "caution": "Some of these results are doubtful; see the notes after them.", "substrate": {"formula": "P", "space_group": "Cmce", "lattice_lengths_A": [3.287, 10.659, 4.484], "face": "(010)", "cells_in_the_ending": 1, "outer_planes_before_relaxing": "P₂, P₂ at 2.1 Å", "hse06_gap_eV": 0.39, "r2scan_rvv10_gap_without_spin_orbit_coupling_eV": 0.01, "spin_orbit_coupling_included": false, "bare_ionisation_energy_eV": 4.66, "bare_electron_affinity_eV": 4.27}, "film": {"formula": "WTe2", "space_group": "Pmn2_1", "lattice_lengths_A": [3.497, 6.279, 14.387], "face": "(001)", "cells_in_the_ending": 1, "outer_planes_before_relaxing": "Te, Te at 0.6 Å, W₂ at 2.1 Å", "on_the_relaxed_bare_face": "each element's outermost atom lies at a depth of 0.0 Å for Te and 2.0 Å for W", "note": "The lattice lengths are the unstrained crystal's, and the bare levels the strained film's.", "bare_work_function_eV": 4.46}, "fit": "4 cells of WTe₂(001) on 6 of P(010), with [010] along [100], in 88.4 Å² and 168 atoms; the film is strained by +4.7% and −3.8% in the plane and +0.7% along its normal", "values": {"electron_barrier_eV": 0.33, "hole_barrier_eV": 0.06, "work_of_separation_J_per_m2": 0.33, "shortest_distance_across_A": 3.54, "interface_dipole_eV": -0.14}, "standard_errors": {"electron_barrier_eV": 0.2, "hole_barrier_eV": 0.2, "interface_dipole_eV": 0.2}, "definitions": {"electron_barrier_eV": "The substrate's conduction edge less the Fermi level.", "hole_barrier_eV": "The Fermi level less the substrate's valence edge.", "work_of_separation_J_per_m2": "The energy to part the interface into two relaxed slabs, with the film still strained.", "shortest_distance_across_A": "The shortest distance between an atom of the substrate and one of the film.", "interface_dipole_eV": "How far joining raises the film's levels against the substrate's, from where a common vacuum level puts them.", "standard_errors": "Rough allowances for tied endings, a field in a slab, charge in r²SCAN's bands or a semimetal's gap on the k-mesh. They aren't statistical, and leave out the method's own error."}, "search": ["the learned potential PET-MAD, with D3's dispersion, relaxed 32 placings, and has a work of separation of 0.34 J/m² for this one", "P ends, before relaxing and in one cell of its face, in P₂, P₂ at 2.1 Å", "WTe₂ ends, before relaxing and in one cell of its face, in Te, Te at 0.6 Å, W₂ at 2.1 Å"], "other_endings": [], "bonding": "shortest distance across 3.54 Å (Te–P, the film's atom first); contacts within 1.17 times their covalent radii and 0.7 Å of both atoms' shortest: none", "structure": {"cell_A": [[6.574, 0.0, 0.0], [0.0, 13.451, 0.0], [0.0, 0.0, 51.2]], "symbols": "P P P P P P P P P P P P P P P P P P P P P P P P P P P P P P P P P P P P P P P P P P P P P P P P P P P P P P P P P P P P P P P P P P P P P P P P P P P P P P P P P P P P P P P P P P P P P P P P P P P P P P P P P P P P P P P P P P P P P P P P Te Te W W Te Te Te Te W W Te Te Te Te W W Te Te Te Te W W Te Te Te Te W W Te Te Te Te W W Te Te Te Te W W Te Te Te Te W W Te Te", "substrate_atoms": 120, "positions_from_the_learned_potential_A": [[1.64, 1.89, 6.57], [6.57, 0.44, 6.56], [1.64, 2.67, 8.66], [6.57, 4.14, 8.65], [0.0, 1.85, 11.87], [1.64, 0.39, 11.87], [0.0, 2.63, 13.98], [1.64, 4.1, 13.98], [1.64, 1.85, 17.2], [0.0, 0.39, 17.2], [1.64, 2.63, 19.31], [0.0, 4.1, 19.31], [0.0, 1.85, 22.53], [1.64, 0.39, 22.53], [0.0, 2.63, 24.64], [1.64, 4.1, 24.64], [1.66, 1.74, 27.86], [0.01, 0.28, 27.85], [1.65, 2.51, 29.96], [0.01, 3.98, 29.91], [1.64, 6.38, 6.57], [6.57, 4.92, 6.56], [1.64, 7.16, 8.66], [6.57, 8.62, 8.65], [0.0, 6.34, 11.87], [1.64, 4.87, 11.87], [0.0, 7.11, 13.98], [1.64, 8.58, 13.98], [1.64, 6.34, 17.2], [0.0, 4.87, 17.2], [1.64, 7.11, 19.31], [0.0, 8.58, 19.31], [0.0, 6.34, 22.53], [1.64, 4.87, 22.53], [0.0, 7.11, 24.64], [1.64, 8.58, 24.64], [1.65, 6.24, 27.85], [0.01, 4.78, 27.83], [1.64, 7.01, 29.95], [0.0, 8.49, 29.9], [1.64, 10.86, 6.57], [6.57, 9.4, 6.56], [1.64, 11.64, 8.66], [6.57, 13.1, 8.65], [0.0, 10.82, 11.87], [1.64, 9.35, 11.87], [0.0, 11.6, 13.98], [1.64, 13.06, 13.98], [1.64, 10.82, 17.2], [0.0, 9.35, 17.2], [1.64, 11.6, 19.31], [0.0, 13.06, 19.31], [0.0, 10.82, 22.53], [1.64, 9.35, 22.53], [0.0, 11.6, 24.64], [1.64, 13.06, 24.64], [1.66, 10.72, 27.86], [0.01, 9.26, 27.81], [1.65, 11.48, 29.97], [0.0, 12.94, 29.94], [4.92, 1.89, 6.57], [3.28, 0.44, 6.56], [4.92, 2.67, 8.66], [3.28, 4.14, 8.65], [3.29, 1.85, 11.87], [4.93, 0.39, 11.87], [3.29, 2.63, 13.98], [4.93, 4.1, 13.98], [4.93, 1.85, 17.2], [3.29, 0.39, 17.2], [4.93, 2.63, 19.31], [3.29, 4.1, 19.31], [3.29, 1.85, 22.53], [4.93, 0.39, 22.53], [3.29, 2.63, 24.64], [4.93, 4.1, 24.64], [4.94, 1.74, 27.83], [3.29, 0.27, 27.85], [4.94, 2.53, 29.92], [3.29, 3.99, 29.96], [4.92, 6.38, 6.57], [3.28, 4.92, 6.56], [4.92, 7.16, 8.66], [3.28, 8.62, 8.65], [3.29, 6.34, 11.87], [4.93, 4.87, 11.87], [3.29, 7.11, 13.98], [4.93, 8.58, 13.98], [4.93, 6.34, 17.2], [3.29, 4.87, 17.2], [4.93, 7.11, 19.31], [3.29, 8.58, 19.31], [3.29, 6.34, 22.53], [4.93, 4.87, 22.53], [3.29, 7.11, 24.64], [4.93, 8.58, 24.64], [4.93, 6.22, 27.85], [3.29, 4.76, 27.86], [4.94, 7.01, 29.94], [3.29, 8.48, 29.97], [4.92, 10.86, 6.57], [3.28, 9.4, 6.56], [4.92, 11.64, 8.66], [3.28, 13.1, 8.65], [3.29, 10.82, 11.87], [4.93, 9.35, 11.87], [3.29, 11.6, 13.98], [4.93, 13.06, 13.98], [4.93, 10.82, 17.2], [3.29, 9.35, 17.2], [4.93, 11.6, 19.31], [3.29, 13.06, 19.31], [3.29, 10.82, 22.53], [4.93, 9.35, 22.53], [3.29, 11.6, 24.64], [4.93, 13.06, 24.64], [4.93, 10.71, 27.8], [3.29, 9.24, 27.86], [4.94, 11.46, 29.9], [3.31, 12.94, 29.95], [1.66, 1.54, 44.64], [4.94, 13.31, 44.06], [2.37, 13.31, 42.66], [0.02, 1.55, 42.49], [4.01, 1.54, 41.11], [0.72, 13.31, 40.5], [4.76, 13.32, 37.44], [1.51, 1.56, 36.84], [4.08, 1.55, 35.45], [6.44, 13.32, 35.31], [2.43, 13.31, 33.9], [5.75, 1.54, 33.32], [1.66, 4.91, 44.64], [4.94, 3.22, 44.06], [2.37, 3.22, 42.66], [0.02, 4.91, 42.49], [4.01, 4.9, 41.11], [0.72, 3.23, 40.5], [4.77, 3.23, 37.44], [1.5, 4.91, 36.85], [4.07, 4.92, 35.46], [6.43, 3.24, 35.29], [2.44, 3.24, 33.89], [5.72, 4.92, 33.32], [1.66, 8.27, 44.64], [4.94, 6.59, 44.06], [2.37, 6.59, 42.66], [0.02, 8.27, 42.49], [4.01, 8.27, 41.11], [0.72, 6.59, 40.5], [4.77, 6.59, 37.45], [1.5, 8.27, 36.86], [4.07, 8.28, 35.47], [6.43, 6.59, 35.3], [2.44, 6.6, 33.9], [5.72, 8.28, 33.34], [1.66, 11.63, 44.64], [4.94, 9.95, 44.06], [2.37, 9.95, 42.66], [0.02, 11.63, 42.49], [4.01, 11.63, 41.11], [0.72, 9.95, 40.5], [4.77, 9.96, 37.45], [1.51, 11.64, 36.86], [4.07, 11.64, 35.47], [6.44, 9.95, 35.31], [2.43, 9.95, 33.9], [5.75, 11.64, 33.34]], "relaxed_positions_A": [[1.64, 1.89, 6.57], [6.57, 0.44, 6.56], [1.64, 2.67, 8.66], [6.57, 4.14, 8.65], [0.0, 1.85, 11.87], [1.64, 0.39, 11.87], [0.0, 2.63, 13.98], [1.64, 4.1, 13.98], [1.64, 1.85, 17.2], [0.0, 0.39, 17.2], [1.64, 2.63, 19.31], [0.0, 4.1, 19.31], [0.0, 1.85, 22.53], [1.64, 0.39, 22.53], [0.0, 2.63, 24.64], [1.64, 4.1, 24.64], [1.66, 1.76, 27.86], [0.01, 0.28, 27.87], [1.65, 2.52, 29.98], [0.01, 3.99, 29.94], [1.64, 6.38, 6.57], [6.57, 4.92, 6.56], [1.64, 7.16, 8.66], [6.57, 8.62, 8.65], [0.0, 6.34, 11.87], [1.64, 4.87, 11.87], [0.0, 7.11, 13.98], [1.64, 8.58, 13.98], [1.64, 6.34, 17.2], [0.0, 4.87, 17.2], [1.64, 7.11, 19.31], [0.0, 8.58, 19.31], [0.0, 6.34, 22.53], [1.64, 4.87, 22.53], [0.0, 7.11, 24.64], [1.64, 8.58, 24.64], [1.65, 6.25, 27.85], [0.01, 4.78, 27.83], [1.64, 7.02, 29.97], [0.01, 8.5, 29.94], [1.64, 10.86, 6.57], [6.57, 9.4, 6.56], [1.64, 11.64, 8.66], [6.57, 13.1, 8.65], [0.0, 10.82, 11.87], [1.64, 9.35, 11.87], [0.0, 11.6, 13.98], [1.64, 13.06, 13.98], [1.64, 10.82, 17.2], [0.0, 9.35, 17.2], [1.64, 11.6, 19.31], [0.0, 13.06, 19.31], [0.0, 10.82, 22.53], [1.64, 9.35, 22.53], [0.0, 11.6, 24.64], [1.64, 13.06, 24.64], [1.65, 10.73, 27.87], [0.01, 9.25, 27.82], [1.65, 11.49, 29.99], [-0.01, 12.96, 29.98], [4.92, 1.89, 6.57], [3.28, 0.44, 6.56], [4.92, 2.67, 8.66], [3.28, 4.14, 8.65], [3.29, 1.85, 11.87], [4.93, 0.39, 11.87], [3.29, 2.63, 13.98], [4.93, 4.1, 13.98], [4.93, 1.85, 17.2], [3.29, 0.39, 17.2], [4.93, 2.63, 19.31], [3.29, 4.1, 19.31], [3.29, 1.85, 22.53], [4.93, 0.39, 22.53], [3.29, 2.63, 24.64], [4.93, 4.1, 24.64], [4.93, 1.75, 27.83], [3.29, 0.27, 27.86], [4.93, 2.53, 29.94], [3.29, 4.01, 29.99], [4.92, 6.38, 6.57], [3.28, 4.92, 6.56], [4.92, 7.16, 8.66], [3.28, 8.62, 8.65], [3.29, 6.34, 11.87], [4.93, 4.87, 11.87], [3.29, 7.11, 13.98], [4.93, 8.58, 13.98], [4.93, 6.34, 17.2], [3.29, 4.87, 17.2], [4.93, 7.11, 19.31], [3.29, 8.58, 19.31], [3.29, 6.34, 22.53], [4.93, 4.87, 22.53], [3.29, 7.11, 24.64], [4.93, 8.58, 24.64], [4.93, 6.24, 27.86], [3.29, 4.77, 27.87], [4.95, 7.01, 29.97], [3.3, 8.48, 30.0], [4.92, 10.86, 6.57], [3.28, 9.4, 6.56], [4.92, 11.64, 8.66], [3.28, 13.1, 8.65], [3.29, 10.82, 11.87], [4.93, 9.35, 11.87], [3.29, 11.6, 13.98], [4.93, 13.06, 13.98], [4.93, 10.82, 17.2], [3.29, 9.35, 17.2], [4.93, 11.6, 19.31], [3.29, 13.06, 19.31], [3.29, 10.82, 22.53], [4.93, 9.35, 22.53], [3.29, 11.6, 24.64], [4.93, 13.06, 24.64], [4.93, 10.72, 27.82], [3.29, 9.25, 27.87], [4.93, 11.47, 29.93], [3.3, 12.96, 29.98], [1.75, 1.55, 44.69], [5.03, 13.32, 44.1], [2.46, 13.32, 42.71], [0.1, 1.55, 42.54], [4.1, 1.55, 41.16], [0.81, 13.32, 40.55], [4.73, 13.32, 37.48], [1.53, 1.56, 36.88], [4.08, 1.55, 35.48], [6.43, 13.32, 35.35], [2.4, 13.31, 33.93], [5.78, 1.53, 33.34], [1.75, 4.91, 44.69], [5.03, 3.23, 44.1], [2.46, 3.23, 42.71], [0.1, 4.92, 42.54], [4.1, 4.91, 41.16], [0.81, 3.23, 40.55], [4.74, 3.23, 37.47], [1.52, 4.9, 36.88], [4.07, 4.91, 35.49], [6.42, 3.23, 35.32], [2.41, 3.23, 33.91], [5.74, 4.92, 33.34], [1.75, 8.28, 44.69], [5.03, 6.59, 44.1], [2.46, 6.6, 42.71], [0.1, 8.28, 42.54], [4.1, 8.28, 41.16], [0.81, 6.6, 40.55], [4.73, 6.58, 37.48], [1.52, 8.27, 36.9], [4.07, 8.27, 35.5], [6.42, 6.59, 35.34], [2.41, 6.6, 33.93], [5.75, 8.28, 33.37], [1.75, 11.64, 44.69], [5.03, 9.96, 44.1], [2.46, 9.96, 42.71], [0.1, 11.64, 42.54], [4.1, 11.64, 41.16], [0.81, 9.96, 40.55], [4.73, 9.96, 37.49], [1.53, 11.64, 36.89], [4.08, 11.63, 35.49], [6.43, 9.95, 35.35], [2.4, 9.95, 33.93], [5.78, 11.63, 33.37]], "largest_force_eV_per_A": 0.043}, "notes_on_the_results": {"warnings": ["r²SCAN all but closes P's gap, so its edges are less sure.", "The Fermi level has reached r²SCAN's own valence band, whose carriers hold it back, so the barriers are less sure. The edges are read just behind the relaxed atoms.", "WTe₂ has few states at its Fermi level, which its faces, strain or doping can therefore move, and it's calculated without spin–orbit coupling."]}, "run_times": ["structure search with the learned potential PET-MAD and D3 (168 atoms): 325 s on 16 vCPUs (AMD EPYC).", "r²SCAN+rVV10 potentials and edges of a bulk crystal in our DFT code (4 atoms): 6 s on 16 vCPUs (AMD EPYC).", "HSE06 band edges of a bulk crystal in our DFT code (4 atoms): 7 s on 16 vCPUs (AMD EPYC).", "r²SCAN+rVV10 relaxation of a slab in our DFT code, 3 runs (48 to 168 atoms): 59 to 618 s each on 16 vCPUs (AMD EPYC).", "r²SCAN+rVV10 single point of a slab in our DFT code (168 atoms): 370 s on 60 vCPUs (Intel Xeon).", "r²SCAN+rVV10 single point of a slab in our DFT code, 2 runs (48 to 120 atoms): 125 to 556 s each on 16 vCPUs (AMD EPYC, Intel Xeon)."]}